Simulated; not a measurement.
{"material": "P4₂/mnm SnO₂(100) on Pnma Ca₂Sn(100)", "family": "junctions of semiconductors and insulators", "design": {"substrate": "Ca2Sn", "film": "SnO2", "fit": 1}, "method": "One abrupt interface between two stoichiometric slabs in vacuum, at 0 K, with the film strained to the substrate. Indices are on the axes of each space group's standard setting. Each crystal was relaxed beforehand in r²SCAN+rVV10 in VASP. The learned potential PET-MAD ranked its faces and endings, and with D3 chose the arrangement, and but for magnetic metals and some other magnets set the film's thinning and inner displacements and each slab's far face, which DFT holds as they are. r²SCAN+rVV10 in our DFT code (PAW, 480 eV, dipole correction) relaxed up to 6 Å on each side of the interface, and the same atoms of each slab alone, for up to three pairs of endings. The values are those of the pair with the highest work of separation less the cost of its two cuts, which is the potential's less what the bare slabs gain in DFT. Band edges are those of the unstrained bulk crystals in HSE06, plus any spin–orbit shift from r²SCAN in VASP, lined up by the atoms' potentials in each slab's middle, and followed to the interface along any field there.", "check_against_measurements": {"summary": "The valence offsets were compared with published measurements on 103 pairs, whatever face was measured, and the conduction offsets on 40, many of them derived from measured gaps. They were 0.91 and 0.93 eV off (root mean square). Half of the valence offsets were within 0.38 eV, but 19 missed by over 1 eV, and the worst by 3.9 eV. Sorted afterwards, those with a face that is said to be made neutral by a partly filled plane, or with a warning of a field, did no better than predicting no change, and those with a gap of over 6 eV were about 1.2 eV off. The work and the dipole are unchecked. About a fifth of the library was added after this comparison: most of its magnets, ordered alloys and semimetals, every crystal of over 24 atoms, and those with Pr, Nd or a noble gas.", "properties": {"valence offset": {"bar": "missed, with a mean error in a change of 0.92 eV, against a bar of 0.35 and 1.76 for predicting no change", "least_change_taken_as_resolved": "0.95 eV"}, "conduction offset": {"bar": "missed, with a mean error in a change of 0.70 eV, against a bar of 0.35 and 1.42 for predicting no change", "least_change_taken_as_resolved": "0.95 eV"}}}, "warnings": ["Nothing tests how far the two crystals would react in time, or whether this interface could be grown. Other faces, endings or oxygen contents can give very different values."], "caution": "Some of these results are doubtful; see the notes after them.", "substrate": {"formula": "Ca2Sn", "space_group": "Pnma", "lattice_lengths_A": [7.907, 5.04, 9.531], "face": "(100)", "cells_in_the_ending": 1, "outer_planes_before_relaxing": "Ca, Ca at 1.1 Å, Sn₂ at 1.8 Å, Ca at 2.5 Å", "on_the_relaxed_bare_face": "each element's outermost atom lies at a depth of 0.0 Å for Ca and 1.1 Å for Sn", "hse06_gap_eV": 0.38, "r2scan_rvv10_gap_without_spin_orbit_coupling_eV": 0.31, "spin_orbit_coupling_included": true, "bare_ionisation_energy_eV": 2.45, "bare_electron_affinity_eV": 2.07}, "film": {"formula": "SnO2", "space_group": "P4_2/mnm", "lattice_lengths_A": [4.752, 4.752, 3.205], "face": "(100)", "cells_in_the_ending": 1, "outer_planes_before_relaxing": "O, Sn at 0.9 Å, O at 1.8 Å, O at 2.4 Å", "on_the_relaxed_bare_face": "each element's outermost atom lies at a depth of 0.0 Å for O and 1.0 Å for Sn", "note": "The lattice lengths are the unstrained crystal's, and the bare levels the strained film's.", "hse06_gap_eV": 2.85, "r2scan_rvv10_gap_without_spin_orbit_coupling_eV": 1.75, "spin_orbit_coupling_included": true, "bare_ionisation_energy_eV": 9.08, "bare_electron_affinity_eV": 6.23}, "fit": "6 cells of SnO₂(100) on 2 of Ca₂Sn(100), with [010] along [001], in 96.1 Å² and 216 atoms; the film is strained by +4.9% and +0.3% in the plane and −2.8% along its normal", "values": {"valence_offset_eV": -2.88, "conduction_offset_eV": -0.4, "work_of_separation_J_per_m2": 2.71, "shortest_distance_across_A": 2.1, "interface_dipole_eV": 3.76, "alignment": "a broken gap (type III), with the lower conduction edge in SnO₂ and the higher valence edge in Ca₂Sn"}, "standard_errors": {"valence_offset_eV": 0.2, "conduction_offset_eV": 0.2, "interface_dipole_eV": 0.2}, "definitions": {"valence_offset_eV": "The film's valence edge less the substrate's.", "conduction_offset_eV": "The film's conduction edge less the substrate's.", "work_of_separation_J_per_m2": "The energy to part the interface into two relaxed slabs, with the film still strained.", "shortest_distance_across_A": "The shortest distance between an atom of the substrate and one of the film.", "interface_dipole_eV": "How far joining raises the film's levels against the substrate's, from where a common vacuum level puts them.", "standard_errors": "Rough allowances for tied endings, a field in a slab, charge in r²SCAN's bands or a semimetal's gap on the k-mesh. They aren't statistical, and leave out the method's own error."}, "search": ["the learned potential PET-MAD, with D3's dispersion, relaxed 32 placings, and has a work of separation of 2.82 J/m² for this one", "Ca₂Sn ends, before relaxing and in one cell of its face, in Ca, Ca at 1.1 Å, Sn₂ at 1.8 Å, Ca at 2.5 Å", "SnO₂ ends, before relaxing and in one cell of its face, in O, Sn at 0.9 Å, O at 1.8 Å, O at 2.4 Å"], "other_endings": [], "bonding": "shortest distance across 2.10 Å (O–Ca, the film's atom first); contacts within 1.17 times their covalent radii and 0.7 Å of both atoms' shortest: O–Ca 14.6 per nm² at 2.10–2.82 Å", "structure": {"cell_A": [[0.0, 9.531, 0.0], [-10.081, 0.0, 0.0], [0.0, 0.0, 56.0]], "symbols": "Ca Ca Sn Sn Ca Ca Ca Ca Sn Sn Ca Ca Ca Ca Sn Sn Ca Ca Ca Ca Sn Sn Ca Ca Ca Ca Sn Sn Ca Ca Ca Ca Sn Sn Ca Ca Ca Ca Sn Sn Ca Ca Ca Ca Sn Sn Ca Ca Ca Ca Sn Sn Ca Ca Ca Ca Sn Sn Ca Ca Ca Ca Sn Sn Ca Ca Ca Ca Sn Sn Ca Ca O Sn O O Sn O O Sn O O Sn O O Sn O O Sn O O Sn O O Sn O O Sn O O Sn O O Sn O O Sn O O Sn O O Sn O O Sn O O Sn O O Sn O O Sn O O Sn O O Sn O O Sn O O Sn O O Sn O O Sn O O Sn O O Sn O O Sn O O Sn O O Sn O O Sn O O Sn O O Sn O O Sn O O Sn O O Sn O O Sn O O Sn O O Sn O O Sn O O Sn O O Sn O O Sn O O Sn O O Sn O O Sn O O Sn O O Sn O O Sn O", "substrate_atoms": 72, "positions_from_the_learned_potential_A": [[-3.78, 7.79, 6.95], [-3.78, 4.0, 7.43], [-1.26, 5.95, 8.08], [-3.78, 1.11, 8.49], [-1.26, 9.01, 9.19], [-1.25, 3.03, 10.07], [-3.78, 6.54, 10.53], [-3.78, 0.69, 11.63], [-1.26, 8.49, 12.34], [-3.78, 3.72, 12.34], [-1.26, 5.44, 13.07], [-1.26, 1.75, 14.14], [-3.78, 7.78, 14.5], [-3.78, 4.09, 15.56], [-1.26, 5.81, 16.29], [-3.78, 1.04, 16.3], [-1.26, 8.85, 17.03], [-1.26, 3.01, 18.09], [-3.78, 6.52, 18.45], [-3.78, 0.68, 19.51], [-1.26, 8.49, 20.24], [-3.78, 3.72, 20.25], [-1.26, 5.44, 20.98], [-1.26, 1.75, 22.05], [-3.78, 7.78, 22.4], [-3.78, 4.09, 23.47], [-1.26, 5.81, 24.2], [-3.78, 1.04, 24.2], [-1.34, 8.97, 25.55], [-1.24, 2.81, 26.05], [-3.73, 6.4, 25.98], [-3.44, 7.91, 28.96], [-1.24, 5.67, 27.58], [-3.77, 0.99, 27.21], [-8.68, 3.52, 28.86], [-0.88, 0.75, 29.38], [-8.82, 7.79, 6.95], [-8.82, 4.0, 7.43], [-6.3, 5.95, 8.08], [-8.82, 1.11, 8.49], [-6.3, 9.01, 9.19], [-6.3, 3.03, 10.07], [-8.82, 6.54, 10.53], [-8.82, 0.69, 11.63], [-6.3, 8.49, 12.34], [-8.82, 3.72, 12.34], [-6.3, 5.44, 13.07], [-6.3, 1.75, 14.14], [-8.82, 7.78, 14.5], [-8.82, 4.09, 15.56], [-6.3, 5.81, 16.29], [-8.82, 1.04, 16.3], [-6.3, 8.85, 17.03], [-6.3, 3.01, 18.09], [-8.82, 6.52, 18.45], [-8.82, 0.68, 19.51], [-6.3, 8.49, 20.24], [-8.82, 3.72, 20.25], [-6.3, 5.44, 20.98], [-6.3, 1.75, 22.05], [-8.82, 7.78, 22.4], [-8.82, 4.09, 23.47], [-6.3, 5.81, 24.2], [-8.82, 1.04, 24.2], [-6.2, 8.88, 25.59], [-6.36, 2.75, 25.88], [-8.89, 6.83, 26.02], [-8.7, 6.85, 29.55], [-6.35, 5.76, 27.36], [-8.74, 0.6, 27.13], [-4.5, 3.72, 28.86], [-6.28, 0.69, 29.39], [-3.68, 1.92, 49.05], [-5.36, 1.35, 48.06], [-3.68, 0.26, 47.19], [-5.36, 2.72, 46.58], [-3.68, 3.66, 45.71], [-5.36, 9.34, 44.82], [-3.68, 2.19, 44.3], [-5.36, 1.28, 43.4], [-3.68, 0.36, 42.5], [-5.36, 2.75, 41.99], [-3.68, 3.66, 41.09], [-5.36, 9.34, 40.2], [-3.68, 2.19, 39.68], [-5.36, 1.28, 38.78], [-3.68, 0.36, 37.89], [-5.36, 2.75, 37.37], [-3.68, 3.66, 36.48], [-5.35, 9.31, 35.48], [-3.69, 2.26, 35.0], [-5.38, 1.34, 34.17], [-3.66, 0.6, 33.14], [-5.41, 2.81, 32.67], [-3.64, 3.67, 31.87], [-4.83, 8.88, 30.41], [-3.68, 6.69, 49.05], [-5.36, 6.11, 48.06], [-3.68, 5.02, 47.19], [-5.36, 7.49, 46.58], [-3.68, 8.42, 45.71], [-5.36, 4.57, 44.82], [-3.68, 6.95, 44.3], [-5.36, 6.04, 43.4], [-3.68, 5.13, 42.5], [-5.36, 7.51, 41.99], [-3.68, 8.43, 41.09], [-5.36, 4.57, 40.2], [-3.68, 6.96, 39.68], [-5.36, 6.04, 38.78], [-3.68, 5.13, 37.89], [-5.36, 7.51, 37.37], [-3.68, 8.43, 36.48], [-5.38, 4.52, 35.51], [-3.68, 6.93, 35.08], [-5.36, 6.04, 34.22], [-3.68, 5.15, 33.26], [-5.26, 7.52, 32.8], [-3.69, 8.53, 32.01], [-6.53, 2.92, 29.96], [-7.04, 1.92, 49.05], [-8.72, 1.35, 48.06], [-7.04, 0.26, 47.19], [-8.72, 2.72, 46.58], [-7.04, 3.66, 45.71], [-8.72, 9.34, 44.82], [-7.04, 2.19, 44.3], [-8.72, 1.28, 43.4], [-7.04, 0.36, 42.5], [-8.72, 2.75, 41.99], [-7.04, 3.66, 41.09], [-8.72, 9.34, 40.2], [-7.04, 2.19, 39.68], [-8.72, 1.28, 38.78], [-7.04, 0.36, 37.89], [-8.72, 2.75, 37.37], [-7.04, 3.66, 36.48], [-8.73, 9.29, 35.48], [-7.05, 2.2, 35.0], [-8.69, 1.26, 34.13], [-7.01, 0.4, 33.12], [-8.64, 2.68, 32.61], [-7.07, 3.69, 31.78], [-9.58, 8.72, 30.3], [-7.04, 6.69, 49.05], [-8.72, 6.11, 48.06], [-7.04, 5.02, 47.19], [-8.72, 7.49, 46.58], [-7.04, 8.42, 45.71], [-8.72, 4.57, 44.82], [-7.04, 6.95, 44.3], [-8.72, 6.04, 43.4], [-7.04, 5.13, 42.5], [-8.72, 7.51, 41.99], [-7.04, 8.43, 41.09], [-8.72, 4.57, 40.2], [-7.04, 6.96, 39.68], [-8.72, 6.04, 38.78], [-7.04, 5.13, 37.89], [-8.72, 7.51, 37.37], [-7.04, 8.43, 36.48], [-8.72, 4.53, 35.47], [-7.06, 6.97, 34.99], [-8.74, 6.05, 34.16], [-6.98, 5.24, 33.1], [-8.87, 7.49, 32.73], [-7.03, 8.25, 31.86], [-8.65, 4.73, 30.83], [-0.32, 1.92, 49.05], [-2.0, 1.35, 48.06], [-0.32, 0.26, 47.19], [-2.0, 2.72, 46.58], [-0.32, 3.66, 45.71], [-2.0, 9.34, 44.82], [-0.32, 2.19, 44.3], [-2.0, 1.28, 43.4], [-0.32, 0.36, 42.5], [-2.0, 2.75, 41.99], [-0.32, 3.66, 41.09], [-2.0, 9.34, 40.2], [-0.32, 2.19, 39.68], [-2.0, 1.28, 38.78], [-0.32, 0.36, 37.89], [-2.0, 2.75, 37.37], [-0.32, 3.66, 36.48], [-2.0, 9.32, 35.48], [-0.26, 2.22, 34.99], [-1.98, 1.38, 34.2], [-0.35, 0.49, 33.11], [-1.93, 2.82, 32.67], [-0.18, 3.63, 31.83], [-2.13, 8.85, 30.71], [-0.32, 6.69, 49.05], [-2.0, 6.11, 48.06], [-0.32, 5.02, 47.19], [-2.0, 7.49, 46.58], [-0.32, 8.42, 45.71], [-2.0, 4.57, 44.82], [-0.32, 6.95, 44.3], [-2.0, 6.04, 43.4], [-0.32, 5.13, 42.5], [-2.0, 7.51, 41.99], [-0.32, 8.43, 41.09], [-2.0, 4.57, 40.2], [-0.32, 6.96, 39.68], [-2.0, 6.04, 38.78], [-0.32, 5.13, 37.89], [-2.0, 7.51, 37.37], [-0.32, 8.43, 36.48], [-1.99, 4.48, 35.52], [-0.34, 6.92, 35.04], [-2.01, 6.0, 34.24], [-0.36, 5.17, 33.12], [-2.1, 7.46, 32.82], [-0.47, 8.38, 31.99], [-0.39, 2.75, 30.08]], "relaxed_positions_A": [[-3.78, 7.79, 6.95], [-3.78, 4.0, 7.43], [-1.26, 5.95, 8.08], [-3.78, 1.11, 8.49], [-1.26, 9.01, 9.19], [-1.25, 3.03, 10.07], [-3.78, 6.54, 10.53], [-3.78, 0.69, 11.63], [-1.26, 8.49, 12.34], [-3.78, 3.72, 12.34], [-1.26, 5.44, 13.07], [-1.26, 1.75, 14.14], [-3.78, 7.78, 14.5], [-3.78, 4.09, 15.56], [-1.26, 5.81, 16.29], [-3.78, 1.04, 16.3], [-1.26, 8.85, 17.03], [-1.26, 3.01, 18.09], [-3.78, 6.52, 18.45], [-3.78, 0.68, 19.51], [-1.26, 8.49, 20.24], [-3.78, 3.72, 20.25], [-1.26, 5.44, 20.98], [-1.26, 1.75, 22.05], [-3.78, 7.78, 22.4], [-3.78, 4.09, 23.47], [-1.26, 5.81, 24.2], [-3.78, 1.04, 24.2], [-1.32, 8.99, 25.33], [-1.22, 2.86, 26.2], [-3.5, 6.12, 26.33], [-3.25, 7.87, 29.17], [-1.41, 5.15, 28.66], [-3.75, 0.76, 27.17], [-8.47, 3.31, 28.96], [-0.83, 0.7, 29.37], [-8.82, 7.79, 6.95], [-8.82, 4.0, 7.43], [-6.3, 5.95, 8.08], [-8.82, 1.11, 8.49], [-6.3, 9.01, 9.19], [-6.3, 3.03, 10.07], [-8.82, 6.54, 10.53], [-8.82, 0.69, 11.63], [-6.3, 8.49, 12.34], [-8.82, 3.72, 12.34], [-6.3, 5.44, 13.07], [-6.3, 1.75, 14.14], [-8.82, 7.78, 14.5], [-8.82, 4.09, 15.56], [-6.3, 5.81, 16.29], [-8.82, 1.04, 16.3], [-6.3, 8.85, 17.03], [-6.3, 3.01, 18.09], [-8.82, 6.52, 18.45], [-8.82, 0.68, 19.51], [-6.3, 8.49, 20.24], [-8.82, 3.72, 20.25], [-6.3, 5.44, 20.98], [-6.3, 1.75, 22.05], [-8.82, 7.78, 22.4], [-8.82, 4.09, 23.47], [-6.3, 5.81, 24.2], [-8.82, 1.04, 24.2], [-6.22, 8.65, 25.63], [-6.35, 2.58, 25.82], [-9.3, 6.5, 26.5], [-8.75, 6.66, 29.95], [-6.43, 5.54, 27.26], [-8.77, 0.42, 27.06], [-4.56, 3.56, 28.98], [-6.29, 0.51, 29.41], [-3.69, 1.97, 49.13], [-5.37, 1.39, 48.13], [-3.69, 0.3, 47.27], [-5.37, 2.76, 46.66], [-3.69, 3.7, 45.78], [-5.37, 9.38, 44.89], [-3.69, 2.23, 44.37], [-5.37, 1.32, 43.48], [-3.69, 0.41, 42.58], [-5.37, 2.79, 42.07], [-3.69, 3.7, 41.17], [-5.37, 9.38, 40.27], [-3.69, 2.23, 39.76], [-5.37, 1.32, 38.86], [-3.69, 0.41, 37.96], [-5.37, 2.79, 37.45], [-3.69, 3.7, 36.55], [-5.37, 9.36, 35.6], [-3.7, 2.29, 35.09], [-5.4, 1.37, 34.29], [-3.71, 0.59, 33.26], [-5.4, 2.8, 32.8], [-3.65, 3.66, 31.95], [-4.79, 8.79, 30.43], [-3.69, 6.73, 49.13], [-5.37, 6.15, 48.13], [-3.69, 5.06, 47.27], [-5.37, 7.53, 46.66], [-3.69, 8.46, 45.78], [-5.37, 4.61, 44.89], [-3.69, 6.99, 44.37], [-5.37, 6.08, 43.48], [-3.69, 5.17, 42.58], [-5.37, 7.55, 42.07], [-3.69, 8.47, 41.17], [-5.37, 4.62, 40.27], [-3.69, 7.0, 39.76], [-5.37, 6.08, 38.86], [-3.69, 5.17, 37.96], [-5.37, 7.55, 37.45], [-3.69, 8.47, 36.55], [-5.38, 4.59, 35.62], [-3.67, 6.99, 35.12], [-5.36, 6.07, 34.27], [-3.68, 5.17, 33.32], [-5.31, 7.55, 32.84], [-3.7, 8.55, 32.1], [-6.45, 2.72, 30.08], [-7.05, 1.97, 49.13], [-8.73, 1.39, 48.13], [-7.05, 0.3, 47.27], [-8.73, 2.76, 46.66], [-7.05, 3.7, 45.78], [-8.73, 9.38, 44.89], [-7.05, 2.23, 44.37], [-8.73, 1.32, 43.48], [-7.05, 0.41, 42.58], [-8.73, 2.79, 42.07], [-7.05, 3.7, 41.17], [-8.73, 9.38, 40.27], [-7.05, 2.23, 39.76], [-8.73, 1.32, 38.86], [-7.05, 0.41, 37.96], [-8.73, 2.79, 37.45], [-7.05, 3.7, 36.55], [-8.73, 9.36, 35.58], [-7.07, 2.25, 35.11], [-8.74, 1.35, 34.22], [-7.05, 0.45, 33.24], [-8.73, 2.79, 32.74], [-7.07, 3.58, 31.92], [-9.63, 8.62, 30.31], [-7.05, 6.73, 49.13], [-8.73, 6.15, 48.13], [-7.05, 5.06, 47.27], [-8.73, 7.53, 46.66], [-7.05, 8.46, 45.78], [-8.73, 4.61, 44.89], [-7.05, 6.99, 44.37], [-8.73, 6.08, 43.48], [-7.05, 5.17, 42.58], [-8.73, 7.55, 42.07], [-7.05, 8.47, 41.17], [-8.73, 4.62, 40.27], [-7.05, 7.0, 39.76], [-8.73, 6.08, 38.86], [-7.05, 5.17, 37.96], [-8.73, 7.55, 37.45], [-7.05, 8.47, 36.55], [-8.72, 4.58, 35.6], [-7.07, 7.02, 35.04], [-8.74, 6.04, 34.2], [-6.97, 5.22, 33.18], [-8.85, 7.43, 32.66], [-7.04, 8.37, 31.98], [-8.4, 4.66, 30.82], [-0.33, 1.97, 49.13], [-2.01, 1.39, 48.13], [-0.33, 0.3, 47.27], [-2.01, 2.76, 46.66], [-0.33, 3.7, 45.78], [-2.01, 9.38, 44.89], [-0.33, 2.23, 44.37], [-2.01, 1.32, 43.48], [-0.33, 0.41, 42.58], [-2.01, 2.79, 42.07], [-0.33, 3.7, 41.17], [-2.01, 9.38, 40.27], [-0.33, 2.23, 39.76], [-2.01, 1.32, 38.86], [-0.33, 0.41, 37.96], [-2.01, 2.79, 37.45], [-0.33, 3.7, 36.55], [-2.02, 9.38, 35.58], [-0.31, 2.25, 35.11], [-1.99, 1.42, 34.25], [-0.35, 0.46, 33.25], [-1.94, 2.79, 32.69], [-0.27, 3.78, 31.61], [-2.15, 9.05, 30.83], [-0.33, 6.73, 49.13], [-2.01, 6.15, 48.13], [-0.33, 5.06, 47.27], [-2.01, 7.53, 46.66], [-0.33, 8.46, 45.78], [-2.01, 4.61, 44.89], [-0.33, 6.99, 44.37], [-2.01, 6.08, 43.48], [-0.33, 5.17, 42.58], [-2.01, 7.55, 42.07], [-0.33, 8.47, 41.17], [-2.01, 4.62, 40.27], [-0.33, 7.0, 39.76], [-2.01, 6.08, 38.86], [-0.33, 5.17, 37.96], [-2.01, 7.55, 37.45], [-0.33, 8.47, 36.55], [-2.0, 4.56, 35.62], [-0.33, 7.01, 35.08], [-1.99, 6.02, 34.26], [-0.33, 5.17, 33.23], [-2.09, 7.44, 32.77], [-0.49, 8.45, 32.02], [0.14, 2.34, 30.25]], "largest_force_eV_per_A": 0.05}, "notes_on_the_results": {"warnings": ["The slab of SnO₂ carries a field, by which its levels are put 0.43 eV lower at the interface than in its middle. The values are less sure for that.", "In r²SCAN's narrower gaps the two crystals' bands overlap, so charge that passes between them may make the offsets too small.", "The joined cell has rearranged, moving an atom of Ca in Ca₂Sn by 4.4 Å and an atom of O in SnO₂ by 3.2 Å, and another search could end elsewhere.", "The crystals have begun to react or mix, and the values include that. These atoms have lost at least half of their shortest bonds to their own crystal, and are bonded to the other: 2 Ca of Ca₂Sn (from Sn to O) and 4 O of SnO₂ (from Sn to Ca)."]}, "run_times": ["structure search with the learned potential PET-MAD and D3 (216 atoms): 560 s on 16 vCPUs (Intel Xeon).", "r²SCAN+rVV10 potentials and edges of a bulk crystal in our DFT code, 2 runs (6 to 12 atoms): 6 to 7 s each on 16 vCPUs (AMD EPYC, Intel Xeon).", "HSE06 band edges of a bulk crystal in our DFT code, 2 runs (6 to 12 atoms): 5 to 13 s each on 16 vCPUs (AMD EPYC).", "r²SCAN+rVV10 relaxation of a slab in our DFT code, 3 runs (72 to 216 atoms): 64 to 1,230 s each on 16 vCPUs (AMD EPYC, Intel Xeon).", "r²SCAN+rVV10 single point of a slab in our DFT code, 3 runs (72 to 216 atoms): 45 to 354 s each on 16 vCPUs (AMD EPYC)."]}